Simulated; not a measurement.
{"series": "Local modes of an interstitial H paired with another defect, in SiGe, ordered as zinc blende (the real alloy is random)", "what_changes": "the partner, with the pair's charge", "about": "These values are gathered from the members' own records, and the series may have further members that aren't given here. A pair of members is compared in the methods that have both. The methods disagree on it if two put it in opposite orders, each by more than any stated margin, and it's otherwise too close to tell if one is within that margin. Signs are counted likewise. A percentage is null where the mean size is within the margin. Agreement between methods doesn't show that they're right.", "quantities": [{"quantity": "the harmonic wavenumber of the highest local vibrational mode of the defect's light atoms and their neighbours, in cm⁻¹", "methods_and_checks": ["Plane-wave PAW DFT in VASP, by finite displacements, in cells of 64 to 224 sites. Each method relaxes the defect itself, on one fixed lattice. A mode counts as local only outside the host's phonon bands, so a defect with none may still vibrate faster than one whose mode lies in a gap between them. Another method's value is for the mode that is highest in r²SCAN, though it may not be that method's own highest. It's r²SCAN's value times their ratio, which may be from a smaller cell or fewer k-points. A small v is a vacancy. For modes of H, r²SCAN passed a check against 43 measured lines, mostly stretches, in Si, Ge, III–V and II–VI compounds and oxides. Taking the anharmonic fundamental where one is given, it was 3.3% off on average and 12% at worst, and its changes between defects in one host were 15% off, with the right sign in all 61 that were over 3%. Ten of those stretches have only a harmonic value, which was 5% too high on average. With the same anharmonic shifts, HSE06 was about 4% off (mostly too high), PBEsol 6% (mostly too low) and RPBE 3%."], "members": [{"member": "v_Si–H_i(+1)", "note": "In r²SCAN it lies 378% above the host's phonon bands. The light atom with the largest share is H (99%), which is nearest to Ge at 1.54 Å. A small gap between its levels may soften it.", "r²SCAN": 1987.0, "HSE06": 1998.0, "PBEsol": 1861.0, "RPBE": 1907.0}, {"member": "v_Si–H_i(-1)", "note": "In r²SCAN it lies 391% above the host's phonon bands. The light atom with the largest share is H (99%), which is nearest to Ge at 1.53 Å. Its spin is undecided.", "r²SCAN": 2041.0, "HSE06": 2054.0, "PBEsol": 1851.0, "RPBE": 1961.0}, {"member": "v_Si–H_i(0)", "note": "In r²SCAN it lies 393% above the host's phonon bands. The light atom with the largest share is H (99%), which is nearest to Ge at 1.53 Å. A small gap between its levels may soften it.", "r²SCAN": 2051.0, "HSE06": 2060.0, "PBEsol": 1899.0, "RPBE": 1961.0}, {"member": "H_i–H_i(0)", "note": "In r²SCAN it lies 837% above the host's phonon bands. The light atom with the largest share is H (50%), which is nearest to H at 0.76 Å.", "r²SCAN": 3895.0, "HSE06": 3941.0, "PBEsol": 3554.0, "RPBE": 3781.0}, {"member": "B_Ge–H_i(0)", "note": "In r²SCAN it lies 351% above the host's phonon bands. The light atom with the largest share is H (98%), which is nearest to B at 1.35 Å and Si at 1.63 Å.", "r²SCAN": 1875.0, "HSE06": 1943.0, "PBEsol": 1888.0, "RPBE": 1901.0}, {"member": "C_Si–H_i(0)", "note": "In r²SCAN it lies 552% above the host's phonon bands. The light atom with the largest share is H (92%), which is nearest to C at 1.11 Å.", "r²SCAN": 2713.0, "HSE06": 2813.0, "PBEsol": 2619.0, "RPBE": 2686.0}, {"member": "H_i–O_i(+1)", "note": "In r²SCAN it lies 721% above the host's phonon bands. The light atom with the largest share is H (94%), which is nearest to O at 0.98 Å.", "r²SCAN": 3416.0, "HSE06": 3499.0, "PBEsol": 3180.0, "RPBE": 3290.0}, {"member": "H_i–O_i(-1)", "note": "In r²SCAN it lies 264% above the host's phonon bands. The light atom with the largest share is H (98%), which is nearest to Si at 1.60 Å.", "r²SCAN": 1513.0, "HSE06": 1537.0, "PBEsol": 1348.0, "RPBE": 1448.0}, {"member": "F_i–H_i(0)", "note": "In r²SCAN it lies 378% above the host's phonon bands. The light atom with the largest share is H (99%), which is nearest to Ge at 1.58 Å and Si at 1.74 Å.", "r²SCAN": 1986.0, "HSE06": 1997.0, "PBEsol": 1932.0, "RPBE": 1952.0}, {"member": "P_Ge–H_i(0)", "note": "In r²SCAN it lies 346% above the host's phonon bands. The light atom with the largest share is H (97%), which is nearest to Si at 1.54 Å.", "r²SCAN": 1855.0, "HSE06": 1851.0, "PBEsol": 1657.0, "RPBE": 1720.0}, {"member": "P_Si–H_i(0)", "note": "In r²SCAN it lies 327% above the host's phonon bands. The light atom with the largest share is H (98%), which is nearest to P at 1.49 Å. It's sensitive to the cell's size.", "r²SCAN": 1775.0, "PBEsol": 1576.0, "RPBE": 1643.0}, {"member": "Ga_Si–H_i(0)", "note": "In r²SCAN it lies 425% above the host's phonon bands. The light atom with the largest share is H (99%), which is nearest to Ge at 1.56 Å and Ga at 1.69 Å.", "r²SCAN": 2182.0, "HSE06": 2149.0, "PBEsol": 1980.0, "RPBE": 2024.0}, {"member": "Sn_Ge–H_i(-1)", "note": "In r²SCAN it lies 253% above the host's phonon bands. The light atom with the largest share is H (98%), which is nearest to Si at 1.61 Å.", "r²SCAN": 1468.0, "HSE06": 1425.0, "PBEsol": 1322.0, "RPBE": 1383.0}], "agreement": {"margin": 10.0, "all methods": {"on_each_member's_sign": {"agree": 13, "disagree": 0}, "on_each_pair's_order": {"agree": 71, "disagree": 4, "too_close_to_tell": 3}}, "PBEsol against r²SCAN": {"on_each_member's_sign": {"agree": 13, "disagree": 0}, "on_each_pair's_order": {"agree": 71, "disagree": 4, "too_close_to_tell": 3}, "mean_difference": -161.0, "mean_absolute_difference_as_percent_of_the_mean_size": 7.4, "mean_absolute_difference_in_changes_between_members_as_percent_of_their_mean_size": 13.1}, "RPBE against r²SCAN": {"on_each_member's_sign": {"agree": 13, "disagree": 0}, "on_each_pair's_order": {"agree": 73, "disagree": 0, "too_close_to_tell": 5}, "mean_difference": -84.6, "mean_absolute_difference_as_percent_of_the_mean_size": 4.0, "mean_absolute_difference_in_changes_between_members_as_percent_of_their_mean_size": 7.9}, "HSE06 against r²SCAN": {"on_each_member's_sign": {"agree": 12, "disagree": 0}, "on_each_pair's_order": {"agree": 64, "disagree": 0, "too_close_to_tell": 2}, "mean_difference": 23.8, "mean_absolute_difference_as_percent_of_the_mean_size": 1.6, "mean_absolute_difference_in_changes_between_members_as_percent_of_their_mean_size": 6.5}}}]}